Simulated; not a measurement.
{"material": "Pmn2₁ Cu₂HgSiSe₄(110) on P-1 HfZrO₄(101) [baddeleyite (-101)]", "family": "junctions of semiconductors and insulators", "design": {"substrate": "HfZrO4", "film": "Cu2HgSiSe4", "fit": 1}, "method": "One abrupt interface between two stoichiometric slabs in vacuum, at 0 K, with the film strained to the substrate. Indices are on the axes of each space group's standard setting. Each crystal was relaxed beforehand in r²SCAN+rVV10 in VASP. The learned potential PET-MAD ranked its faces and endings, and with D3 chose the arrangement, and but for magnetic metals and some other magnets set the film's thinning and inner displacements and each slab's far face, which DFT holds as they are. r²SCAN+rVV10 in our DFT code (PAW, 480 eV, dipole correction) relaxed up to 6 Å on each side of the interface, and the same atoms of each slab alone, for up to three pairs of endings. The values are those of the pair with the highest work of separation less the cost of its two cuts, which is the potential's less what the bare slabs gain in DFT. Band edges are those of the unstrained bulk crystals in HSE06, plus any spin–orbit shift from r²SCAN in VASP, lined up by the atoms' potentials in each slab's middle, and followed to the interface along any field there.", "check_against_measurements": {"summary": "The valence offsets were compared with published measurements on 103 pairs, whatever face was measured, and the conduction offsets on 40, many of them derived from measured gaps. They were 0.91 and 0.93 eV off (root mean square). Half of the valence offsets were within 0.38 eV, but 19 missed by over 1 eV, and the worst by 3.9 eV. Sorted afterwards, those with a face that is said to be made neutral by a partly filled plane, or with a warning of a field, did no better than predicting no change, and those with a gap of over 6 eV were about 1.2 eV off. The work and the dipole are unchecked. About a fifth of the library was added after this comparison: most of its magnets, ordered alloys and semimetals, every crystal of over 24 atoms, and those with Pr, Nd or a noble gas.", "properties": {"valence offset": {"bar": "missed, with a mean error in a change of 0.92 eV, against a bar of 0.35 and 1.76 for predicting no change", "least_change_taken_as_resolved": "0.95 eV"}, "conduction offset": {"bar": "missed, with a mean error in a change of 0.70 eV, against a bar of 0.35 and 1.42 for predicting no change", "least_change_taken_as_resolved": "0.95 eV"}}}, "warnings": ["Spin–orbit coupling may close or invert Cu₂HgSiSe₄'s gap, which these edges don't allow for, so they may be out by a few tenths of an eV.", "Under this face, HfZrO₄'s ordered cell has planes with unlike shares of Hf and Zr, where a random alloy's are alike. So its bare levels and the values belong to this ordering and ending, and needn't be the alloy's.", "HfZrO₄ is a small ordered cell, which stands for a crystal whose mixed atoms are usually disordered. Its gap and band edges may differ from a random one's by a few tenths of an eV.", "Nothing tests how far the two crystals would react in time, or whether this interface could be grown. Other faces, endings or oxygen contents can give very different values."], "caution": "Some of these results are doubtful; see the notes after them.", "substrate": {"formula": "HfZrO4", "space_group": "P-1", "lattice_lengths_A": [5.118, 5.194, 5.295], "face": "(101)", "cells_in_the_ending": 1, "outer_planes_before_relaxing": "O, HfO at 0.7 Å, HfO at 1.1 Å, O₂ at 1.9 Å (the cut goes through a plane of O₂, and leaves it partly filled, with O)", "on_the_relaxed_bare_face": "each element's outermost atom lies at a depth of 0.0 Å for O, 1.0 Å for Hf and 2.6 Å for Zr", "hse06_gap_eV": 5.37, "r2scan_rvv10_gap_without_spin_orbit_coupling_eV": 4.29, "spin_orbit_coupling_included": true, "bare_ionisation_energy_eV": 7.6, "bare_electron_affinity_eV": 2.23}, "film": {"formula": "Cu2HgSiSe4", "space_group": "Pmn2_1", "lattice_lengths_A": [8.003, 6.772, 6.574], "face": "(110)", "cells_in_the_ending": 1, "outer_planes_before_relaxing": "HgSe, CuSe at 0.4 Å, CuSe at 1.3 Å, SiSe at 1.8 Å", "on_the_relaxed_bare_face": "each element's outermost atom lies at a depth of 0.0 Å for Se, 0.7 Å for Hg, 1.1 Å for Cu and 1.7 Å for Si", "note": "The lattice lengths are the unstrained crystal's, and the bare levels the strained film's.", "hse06_gap_eV": 1.04, "r2scan_rvv10_gap_without_spin_orbit_coupling_eV": 0.31, "spin_orbit_coupling_included": true, "bare_ionisation_energy_eV": 5.37, "bare_electron_affinity_eV": 4.33}, "fit": "1 cell of Cu₂HgSiSe₄(110) on 2 of HfZrO₄(101), with [001] along [10-1], in 70.0 Å² and 200 atoms; the film is strained by +2.5% and −0.9% in the plane and −0.5% along its normal", "values": {"valence_offset_eV": 2.17, "conduction_offset_eV": -2.16, "work_of_separation_J_per_m2": 0.55, "shortest_distance_across_A": 1.95, "interface_dipole_eV": -0.06, "alignment": "straddling (type I), with the lower conduction edge in Cu₂HgSiSe₄ and the higher valence edge in Cu₂HgSiSe₄"}, "standard_errors": {"work_of_separation_J_per_m2": 0.02, "valence_offset_eV": 0.04, "conduction_offset_eV": 0.04, "interface_dipole_eV": 0.1}, "definitions": {"valence_offset_eV": "The film's valence edge less the substrate's.", "conduction_offset_eV": "The film's conduction edge less the substrate's.", "work_of_separation_J_per_m2": "The energy to part the interface into two relaxed slabs, with the film still strained.", "shortest_distance_across_A": "The shortest distance between an atom of the substrate and one of the film.", "interface_dipole_eV": "How far joining raises the film's levels against the substrate's, from where a common vacuum level puts them.", "standard_errors": "Rough allowances for tied endings, a field in a slab, charge in r²SCAN's bands or a semimetal's gap on the k-mesh. They aren't statistical, and leave out the method's own error."}, "search": ["the learned potential PET-MAD, with D3's dispersion, relaxed 64 placings of 2 pairs of endings, and has a work of separation of 0.57 J/m² for this one", "HfZrO₄ ends, before relaxing and in one cell of its face, in O, HfO at 0.7 Å, HfO at 1.1 Å, O₂ at 1.9 Å (the cut goes through a plane of O₂, and leaves it partly filled, with O)", "Cu₂HgSiSe₄ ends, before relaxing and in one cell of its face, in HgSe, CuSe at 0.4 Å, CuSe at 1.3 Å, SiSe at 1.8 Å", "HfZrO₄'s indices are on its ordered cell's axes, and its (101) is the (-101) face of its parent baddeleyite"], "other_endings": ["in the same DFT with HfZrO₄ ending in O, ZrO at 0.7 Å, ZrO at 1.1 Å, O₂ at 1.9 Å (the cut goes through a plane of O₂, and leaves it partly filled, with O), which ranks 0.04 J/m² behind: valence offset +2.25 eV, conduction offset −2.07 eV, dipole +0.15 eV and work of separation 0.51 J/m², with a bare ionisation energy of 7.47 eV for HfZrO₄ and Cu–O nearest across (its joined cell's furthest atom, of Cu, moved 0.84 Å)", "another pair of endings ties with the first, in this ranking or in the potential's alone, so its values could have come first"], "bonding": "shortest distance across 1.95 Å (Cu–O, the film's atom first); contacts within 1.17 times their covalent radii and 0.7 Å of both atoms' shortest: Cu–O 1.4 per nm² at 1.95 Å, Se–Hf 2.9 per nm² at 2.85–2.90 Å", "structure": {"cell_A": [[0.001, 6.738, 0.0], [-10.387, 0.0, 0.0], [0.0, 0.0, 60.48]], "symbols": "O Zr O O Zr O O Hf O O Hf O O Zr O O Zr O O Hf O O Hf O O Zr O O Zr O O Hf O O Hf O O Zr O O Zr O O Hf O O Hf O O Zr O O Zr O O Hf O O Hf O O Zr O O Zr O O Hf O O Hf O O Zr O O Zr O O Hf O O Hf O O Zr O O Zr O O Hf O O Hf O O Zr O O Zr O O Hf O O Hf O O Zr O O Zr O O Hf O O Hf O Hg Se Cu Se Cu Se Si Se Se Si Se Cu Se Cu Se Hg Hg Se Cu Se Cu Se Si Se Se Si Se Cu Se Cu Se Hg Hg Se Cu Se Cu Se Si Se Se Si Se Cu Se Cu Se Hg Hg Se Cu Se Cu Se Si Se Se Si Se Cu Se Cu Se Hg Hg Se Cu Se Cu Se Si Se Se Si Se Cu Se Cu Se Hg", "substrate_atoms": 120, "positions_from_the_learned_potential_A": [[-0.35, 0.86, 7.35], [-0.12, 5.8, 8.3], [-1.18, 3.84, 8.28], [-3.9, 4.19, 8.49], [-5.04, 2.32, 8.68], [-4.18, 0.34, 9.34], [-1.63, 6.02, 9.53], [-2.38, 4.04, 9.97], [-1.28, 2.04, 10.18], [-3.78, 2.52, 10.51], [-2.75, 0.57, 10.73], [-3.41, 5.34, 11.25], [-0.83, 4.21, 11.44], [-0.17, 2.32, 12.11], [-1.21, 0.32, 12.26], [-3.87, 0.79, 12.51], [-4.93, 5.52, 12.61], [-4.28, 3.59, 13.28], [-1.69, 2.49, 13.48], [-2.34, 0.53, 14.09], [-1.3, 5.29, 14.24], [-3.8, 5.77, 14.49], [-2.76, 3.79, 14.64], [-3.41, 1.84, 15.25], [-0.83, 0.73, 15.44], [-0.18, 5.52, 16.09], [-1.23, 3.54, 16.23], [-3.88, 4.02, 16.47], [-4.94, 2.03, 16.61], [-4.29, 0.09, 17.25], [-1.7, 5.72, 17.44], [-2.35, 3.77, 18.06], [-1.32, 1.78, 18.2], [-3.81, 2.27, 18.46], [-2.78, 0.28, 18.61], [-3.43, 5.07, 19.22], [-0.84, 3.96, 19.41], [-0.19, 2.02, 20.05], [-1.25, 0.03, 20.19], [-3.9, 0.51, 20.44], [-4.95, 5.27, 20.58], [-4.3, 3.32, 21.22], [-1.72, 2.21, 21.41], [-2.37, 0.28, 22.04], [-1.32, 5.01, 22.19], [-3.81, 5.49, 22.41], [-2.79, 3.5, 22.58], [-3.46, 1.6, 23.17], [-0.89, 0.43, 23.46], [-0.2, 5.24, 24.01], [-1.26, 3.3, 24.22], [-3.88, 3.77, 24.46], [-4.96, 1.77, 24.64], [-4.17, 6.57, 25.03], [-1.54, 5.46, 25.52], [-2.5, 3.53, 26.05], [-1.32, 1.55, 26.22], [-3.8, 1.96, 26.38], [-2.82, 0.02, 26.43], [-3.38, 4.98, 27.15], [-5.54, 0.86, 7.35], [-5.31, 5.8, 8.3], [-6.37, 3.84, 8.28], [-9.09, 4.19, 8.49], [-10.24, 2.32, 8.68], [-9.37, 0.34, 9.34], [-6.83, 6.02, 9.53], [-7.58, 4.04, 9.97], [-6.47, 2.04, 10.18], [-8.98, 2.52, 10.51], [-7.94, 0.57, 10.73], [-8.6, 5.34, 11.25], [-6.02, 4.21, 11.44], [-5.36, 2.32, 12.11], [-6.4, 0.32, 12.26], [-9.06, 0.79, 12.51], [-10.12, 5.52, 12.61], [-9.47, 3.59, 13.28], [-6.88, 2.49, 13.48], [-7.53, 0.53, 14.09], [-6.5, 5.29, 14.24], [-8.99, 5.77, 14.49], [-7.96, 3.79, 14.64], [-8.61, 1.84, 15.25], [-6.02, 0.73, 15.44], [-5.37, 5.52, 16.09], [-6.43, 3.54, 16.23], [-9.08, 4.02, 16.47], [-10.13, 2.03, 16.61], [-9.48, 0.09, 17.25], [-6.9, 5.72, 17.44], [-7.55, 3.77, 18.06], [-6.51, 1.78, 18.2], [-9.0, 2.27, 18.46], [-7.97, 0.28, 18.61], [-8.62, 5.07, 19.22], [-6.03, 3.96, 19.41], [-5.39, 2.02, 20.05], [-6.44, 0.03, 20.19], [-9.09, 0.51, 20.44], [-10.14, 5.27, 20.58], [-9.5, 3.32, 21.22], [-6.91, 2.21, 21.41], [-7.57, 0.28, 22.05], [-6.52, 5.02, 22.17], [-9.02, 5.49, 22.44], [-7.99, 3.49, 22.56], [-8.67, 1.59, 23.21], [-6.08, 0.45, 23.43], [-5.38, 5.25, 23.96], [-6.42, 3.28, 24.13], [-9.07, 3.75, 24.47], [-10.22, 1.75, 24.69], [-9.38, 6.51, 25.17], [-6.71, 5.43, 25.48], [-7.63, 3.4, 25.9], [-6.53, 1.58, 26.15], [-8.99, 1.96, 26.38], [-7.9, 0.01, 26.43], [-8.21, 4.76, 27.25], [-6.39, 4.88, 52.48], [-6.03, 0.61, 53.13], [-7.98, 1.38, 52.05], [-8.64, 3.57, 52.62], [-2.55, 4.9, 51.25], [-2.54, 0.36, 51.98], [-4.58, 1.13, 51.43], [-4.44, 3.47, 51.36], [-9.47, 0.04, 50.83], [-9.25, 4.49, 50.63], [-0.92, 3.54, 50.26], [-1.17, 1.11, 50.2], [-5.32, 0.27, 49.4], [-5.5, 4.59, 49.48], [-7.77, 3.92, 48.96], [-7.82, 1.24, 49.02], [-1.77, 4.63, 47.96], [-1.78, 0.57, 47.97], [-4.05, 1.24, 47.58], [-4.26, 3.65, 47.55], [-8.58, 4.6, 46.8], [-8.65, 0.28, 46.59], [-0.36, 1.17, 46.27], [-0.21, 3.48, 46.1], [-5.06, 0.11, 45.7], [-4.93, 4.55, 45.54], [-7.02, 3.64, 45.21], [-7.08, 1.24, 45.01], [-1.02, 0.28, 44.25], [-1.23, 4.61, 44.23], [-3.5, 3.94, 43.84], [-3.5, 1.27, 43.84], [-7.82, 4.63, 42.81], [-7.83, 0.57, 42.83], [-10.1, 1.24, 42.44], [-10.32, 3.65, 42.41], [-4.25, 4.6, 41.66], [-4.32, 0.28, 41.45], [-6.41, 1.17, 41.13], [-6.26, 3.48, 40.96], [-0.72, 0.11, 40.56], [-0.6, 4.55, 40.4], [-2.68, 3.64, 40.07], [-2.75, 1.24, 39.87], [-7.07, 0.28, 39.11], [-7.28, 4.61, 39.08], [-9.56, 3.94, 38.7], [-9.56, 1.27, 38.69], [-3.49, 4.63, 37.67], [-3.5, 0.57, 37.69], [-5.77, 1.24, 37.29], [-5.98, 3.65, 37.26], [-10.3, 4.6, 36.52], [-10.37, 0.28, 36.31], [-2.07, 1.17, 35.98], [-1.93, 3.48, 35.81], [-6.77, 0.11, 35.42], [-6.65, 4.55, 35.25], [-8.74, 3.64, 34.93], [-8.8, 1.24, 34.72], [-2.74, 0.28, 33.97], [-2.95, 4.61, 33.94], [-5.2, 3.95, 33.59], [-5.17, 1.34, 33.7], [-9.67, 4.69, 32.58], [-9.68, 0.61, 32.57], [-1.65, 1.23, 31.9], [-1.72, 3.67, 32.07], [-5.87, 4.52, 31.38], [-5.99, 0.2, 31.38], [-8.03, 1.18, 31.07], [-7.96, 3.45, 30.87], [-2.43, 0.09, 29.84], [-2.5, 4.49, 30.06], [-4.52, 3.62, 29.65], [-4.25, 1.45, 30.4], [-8.65, 0.05, 29.17], [-8.95, 4.24, 28.95], [-0.91, 3.96, 28.45], [-0.24, 1.55, 28.72]], "relaxed_positions_A": [[-0.35, 0.86, 7.35], [-0.12, 5.8, 8.3], [-1.18, 3.84, 8.28], [-3.9, 4.19, 8.49], [-5.04, 2.32, 8.68], [-4.18, 0.34, 9.34], [-1.63, 6.02, 9.53], [-2.38, 4.04, 9.97], [-1.28, 2.04, 10.18], [-3.78, 2.52, 10.51], [-2.75, 0.57, 10.73], [-3.41, 5.34, 11.25], [-0.83, 4.21, 11.44], [-0.17, 2.32, 12.11], [-1.21, 0.32, 12.26], [-3.87, 0.79, 12.51], [-4.93, 5.52, 12.61], [-4.28, 3.59, 13.28], [-1.69, 2.49, 13.48], [-2.34, 0.53, 14.09], [-1.3, 5.29, 14.24], [-3.8, 5.77, 14.49], [-2.76, 3.79, 14.64], [-3.41, 1.84, 15.25], [-0.83, 0.73, 15.44], [-0.18, 5.52, 16.09], [-1.23, 3.54, 16.23], [-3.88, 4.02, 16.47], [-4.94, 2.03, 16.61], [-4.29, 0.09, 17.25], [-1.7, 5.72, 17.44], [-2.35, 3.77, 18.06], [-1.32, 1.78, 18.2], [-3.81, 2.27, 18.46], [-2.78, 0.28, 18.61], [-3.43, 5.07, 19.22], [-0.84, 3.96, 19.41], [-0.19, 2.02, 20.05], [-1.25, 0.03, 20.19], [-3.9, 0.51, 20.44], [-4.95, 5.27, 20.58], [-4.3, 3.32, 21.22], [-1.72, 2.21, 21.41], [-2.37, 0.28, 22.05], [-1.31, 5.01, 22.18], [-3.81, 5.49, 22.41], [-2.79, 3.5, 22.58], [-3.46, 1.59, 23.17], [-0.89, 0.44, 23.46], [-0.2, 5.23, 24.01], [-1.26, 3.29, 24.22], [-3.88, 3.76, 24.46], [-4.96, 1.76, 24.64], [-4.17, 6.56, 25.03], [-1.56, 5.46, 25.5], [-2.51, 3.53, 26.05], [-1.31, 1.54, 26.24], [-3.79, 1.96, 26.37], [-2.82, 0.01, 26.43], [-3.38, 4.97, 27.14], [-5.54, 0.86, 7.35], [-5.31, 5.8, 8.3], [-6.37, 3.84, 8.28], [-9.09, 4.19, 8.49], [-10.24, 2.32, 8.68], [-9.37, 0.34, 9.34], [-6.83, 6.02, 9.53], [-7.58, 4.04, 9.97], [-6.47, 2.04, 10.18], [-8.98, 2.52, 10.51], [-7.94, 0.57, 10.73], [-8.6, 5.34, 11.25], [-6.02, 4.21, 11.44], [-5.36, 2.32, 12.11], [-6.4, 0.32, 12.26], [-9.06, 0.79, 12.51], [-10.12, 5.52, 12.61], [-9.47, 3.59, 13.28], [-6.88, 2.49, 13.48], [-7.53, 0.53, 14.09], [-6.5, 5.29, 14.24], [-8.99, 5.77, 14.49], [-7.96, 3.79, 14.64], [-8.61, 1.84, 15.25], [-6.02, 0.73, 15.44], [-5.37, 5.52, 16.09], [-6.43, 3.54, 16.23], [-9.08, 4.02, 16.47], [-10.13, 2.03, 16.61], [-9.48, 0.09, 17.25], [-6.9, 5.72, 17.44], [-7.55, 3.77, 18.06], [-6.51, 1.78, 18.2], [-9.0, 2.27, 18.46], [-7.97, 0.28, 18.61], [-8.62, 5.07, 19.22], [-6.03, 3.96, 19.41], [-5.39, 2.02, 20.05], [-6.44, 0.03, 20.19], [-9.09, 0.51, 20.44], [-10.14, 5.27, 20.58], [-9.5, 3.32, 21.22], [-6.91, 2.21, 21.41], [-7.57, 0.28, 22.05], [-6.52, 5.01, 22.16], [-9.02, 5.49, 22.44], [-7.99, 3.49, 22.57], [-8.66, 1.58, 23.21], [-6.07, 0.45, 23.41], [-5.38, 5.24, 23.96], [-6.42, 3.28, 24.13], [-9.08, 3.74, 24.47], [-10.21, 1.74, 24.7], [-9.39, 6.5, 25.18], [-6.73, 5.44, 25.43], [-7.62, 3.4, 25.91], [-6.53, 1.56, 26.14], [-8.97, 1.95, 26.38], [-7.9, 0.01, 26.43], [-8.18, 4.76, 27.25], [-6.39, 4.88, 52.47], [-6.03, 0.61, 53.12], [-7.97, 1.38, 52.04], [-8.64, 3.57, 52.62], [-2.54, 4.9, 51.25], [-2.54, 0.35, 51.98], [-4.58, 1.13, 51.43], [-4.44, 3.47, 51.36], [-9.47, 0.04, 50.83], [-9.25, 4.49, 50.62], [-0.92, 3.54, 50.26], [-1.17, 1.11, 50.2], [-5.31, 0.27, 49.4], [-5.49, 4.59, 49.48], [-7.77, 3.92, 48.95], [-7.82, 1.24, 49.02], [-1.76, 4.63, 47.95], [-1.77, 0.56, 47.97], [-4.05, 1.24, 47.58], [-4.26, 3.65, 47.55], [-8.58, 4.6, 46.8], [-8.65, 0.28, 46.59], [-0.35, 1.17, 46.27], [-0.21, 3.48, 46.1], [-5.05, 0.11, 45.7], [-4.93, 4.55, 45.54], [-7.02, 3.64, 45.21], [-7.08, 1.24, 45.01], [-1.01, 0.28, 44.25], [-1.23, 4.6, 44.22], [-3.5, 3.94, 43.84], [-3.5, 1.27, 43.83], [-7.82, 4.63, 42.81], [-7.83, 0.56, 42.83], [-10.1, 1.24, 42.43], [-10.31, 3.65, 42.4], [-4.25, 4.6, 41.66], [-4.31, 0.28, 41.45], [-6.41, 1.17, 41.12], [-6.26, 3.48, 40.95], [-0.72, 0.11, 40.56], [-0.6, 4.55, 40.39], [-2.68, 3.64, 40.07], [-2.75, 1.24, 39.87], [-7.07, 0.28, 39.11], [-7.28, 4.6, 39.08], [-9.55, 3.94, 38.7], [-9.55, 1.27, 38.69], [-3.48, 4.63, 37.67], [-3.49, 0.56, 37.68], [-5.77, 1.24, 37.29], [-5.98, 3.65, 37.26], [-10.3, 4.6, 36.51], [-10.37, 0.28, 36.3], [-2.07, 1.17, 35.98], [-1.92, 3.48, 35.81], [-6.77, 0.11, 35.42], [-6.65, 4.55, 35.25], [-8.73, 3.64, 34.92], [-8.8, 1.24, 34.72], [-2.73, 0.28, 33.97], [-2.94, 4.6, 33.94], [-5.2, 3.95, 33.59], [-5.17, 1.33, 33.69], [-9.66, 4.68, 32.58], [-9.68, 0.61, 32.57], [-1.65, 1.24, 31.91], [-1.72, 3.67, 32.06], [-5.88, 4.54, 31.39], [-5.99, 0.21, 31.37], [-8.04, 1.19, 31.07], [-7.96, 3.46, 30.85], [-2.43, 0.11, 29.86], [-2.5, 4.5, 30.05], [-4.54, 3.65, 29.65], [-4.26, 1.47, 30.38], [-8.67, 0.05, 29.17], [-9.0, 4.28, 28.95], [-0.92, 3.98, 28.43], [-0.26, 1.55, 28.66]], "largest_force_eV_per_A": 0.051}, "notes_on_the_results": {"warnings": ["HfZrO₄'s bare levels, and so the dipole, are those of its partly filled plane, and may be far from a real surface's. So may the line-up, where the crystals hardly bond."]}, "run_times": ["structure search with the learned potential PET-MAD and D3 (200 atoms): 701 s on 16 vCPUs (AMD EPYC).", "r²SCAN+rVV10 potentials and edges of a bulk crystal in our DFT code, 2 runs (12 to 16 atoms): 6 to 11 s each on 16 vCPUs (AMD EPYC).", "HSE06 band edges of a bulk crystal in our DFT code, 2 runs (12 to 16 atoms): 9 to 12 s each on 16 vCPUs (AMD EPYC).", "r²SCAN+rVV10 relaxation of a slab in our DFT code, 5 runs (80 to 200 atoms): 174 to 1,834 s each on 16 vCPUs (AMD EPYC, Intel Xeon).", "r²SCAN+rVV10 single point of a slab in our DFT code, 5 runs (80 to 200 atoms): 69 to 952 s each on 16 vCPUs (AMD EPYC)."]}